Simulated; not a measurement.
{"material": "P6₃mc CdS(10-10) on Cmcm BaZnOS(110)", "family": "junctions of semiconductors and insulators", "design": {"substrate": "BaZnOS", "film": "CdS", "fit": 1}, "method": "One abrupt interface between two stoichiometric slabs in vacuum, at 0 K, with the film strained to the substrate. Indices are on the axes of each space group's standard setting. Each crystal was relaxed beforehand in r²SCAN+rVV10 in VASP. The learned potential PET-MAD ranked its faces and endings, and with D3 chose the arrangement, and but for magnetic metals and some other magnets set the film's thinning and inner displacements and each slab's far face, which DFT holds as they are. r²SCAN+rVV10 in our DFT code (PAW, 480 eV, dipole correction) relaxed up to 6 Å on each side of the interface, and the same atoms of each slab alone, for up to three pairs of endings. The values are those of the pair with the highest work of separation less the cost of its two cuts, which is the potential's less what the bare slabs gain in DFT. Band edges are those of the unstrained bulk crystals in HSE06, plus any spin–orbit shift from r²SCAN in VASP, lined up by the atoms' potentials in each slab's middle, and followed to the interface along any field there.", "check_against_measurements": {"summary": "The valence offsets were compared with published measurements on 103 pairs, whatever face was measured, and the conduction offsets on 40, many of them derived from measured gaps. They were 0.91 and 0.93 eV off (root mean square). Half of the valence offsets were within 0.38 eV, but 19 missed by over 1 eV, and the worst by 3.9 eV. Sorted afterwards, those with a face that is said to be made neutral by a partly filled plane, or with a warning of a field, did no better than predicting no change, and those with a gap of over 6 eV were about 1.2 eV off. The work and the dipole are unchecked. About a fifth of the library was added after this comparison: most of its magnets, ordered alloys and semimetals, every crystal of over 24 atoms, and those with Pr, Nd or a noble gas.", "properties": {"valence offset": {"bar": "missed, with a mean error in a change of 0.92 eV, against a bar of 0.35 and 1.76 for predicting no change", "least_change_taken_as_resolved": "0.95 eV"}, "conduction offset": {"bar": "missed, with a mean error in a change of 0.70 eV, against a bar of 0.35 and 1.42 for predicting no change", "least_change_taken_as_resolved": "0.95 eV"}}}, "known_limit": "Our DFT code often warns that a k-mesh, which is shifted off Γ, lacks the crystal's symmetry. For 107 bulk crystals with that warning, the HSE06 gaps were within 0.1 eV of VASP's. Its effect on the slabs is untested.", "warnings": ["Nothing tests how far the two crystals would react in time, or whether this interface could be grown. Other faces, endings or oxygen contents can give very different values."], "substrate": {"formula": "BaZnOS", "space_group": "Cmcm", "lattice_lengths_A": [3.932, 12.838, 6.094], "face": "(110)", "cells_in_the_ending": 1, "outer_planes_before_relaxing": "Zn, O₂ at 0.4 Å, Zn at 0.7 Å, S at 1.5 Å", "on_the_relaxed_bare_face": "each element's outermost atom lies at a depth of 0.0 Å for Zn, 0.4 Å for O, 1.1 Å for S and 1.5 Å for Ba", "hse06_gap_eV": 3.38, "r2scan_rvv10_gap_without_spin_orbit_coupling_eV": 2.62, "spin_orbit_coupling_included": true, "bare_ionisation_energy_eV": 5.3, "bare_electron_affinity_eV": 1.92}, "film": {"formula": "CdS", "space_group": "P6_3mc", "lattice_lengths_A": [4.149, 4.149, 6.761], "face": "(10-10)", "cells_in_the_ending": 1, "outer_planes_before_relaxing": "CdS, CdS at 1.2 Å", "on_the_relaxed_bare_face": "each element's outermost atom lies at a depth of 0.0 Å for S and 0.8 Å for Cd", "note": "The lattice lengths are the unstrained crystal's, and the bare levels the strained film's.", "hse06_gap_eV": 2.19, "r2scan_rvv10_gap_without_spin_orbit_coupling_eV": 1.59, "spin_orbit_coupling_included": true, "bare_ionisation_energy_eV": 6.76, "bare_electron_affinity_eV": 4.57}, "fit": "3 cells of CdS(10-10) on 2 of BaZnOS(110), with [0001] along [1-10], in 81.8 Å² and 152 atoms; the film is strained by −0.7% and −2.1% in the plane and +1.7% along its normal", "values": {"valence_offset_eV": -0.76, "conduction_offset_eV": -1.94, "work_of_separation_J_per_m2": 0.93, "shortest_distance_across_A": 2.27, "interface_dipole_eV": 0.71, "alignment": "staggered (type II), with the lower conduction edge in CdS and the higher valence edge in BaZnOS"}, "standard_errors": {}, "definitions": {"valence_offset_eV": "The film's valence edge less the substrate's.", "conduction_offset_eV": "The film's conduction edge less the substrate's.", "work_of_separation_J_per_m2": "The energy to part the interface into two relaxed slabs, with the film still strained.", "shortest_distance_across_A": "The shortest distance between an atom of the substrate and one of the film.", "interface_dipole_eV": "How far joining raises the film's levels against the substrate's, from where a common vacuum level puts them."}, "search": ["the learned potential PET-MAD, with D3's dispersion, relaxed 48 placings of 3 pairs of endings, and has a work of separation of 0.97 J/m² for this one", "BaZnOS ends, before relaxing and in one cell of its face, in Zn, O₂ at 0.4 Å, Zn at 0.7 Å, S at 1.5 Å", "CdS ends, before relaxing and in one cell of its face, in CdS, CdS at 1.2 Å"], "other_endings": ["in the same DFT with BaZnOS ending in S, Ba at 0.3 Å, Ba at 1.1 Å, S at 1.5 Å, which ranks 0.14 J/m² behind: valence offset −0.68 eV, conduction offset −1.87 eV, dipole +0.96 eV and work of separation 0.79 J/m², with a bare ionisation energy of 5.12 eV for BaZnOS and Cd–S nearest across (its joined cell's furthest atom, of Cd, moved 0.83 Å)", "in the same DFT with BaZnOS ending in Ba, S at 0.3 Å, Zn at 1.1 Å, O₂ at 1.5 Å, which ranks 0.24 J/m² behind: valence offset −1.01 eV, conduction offset −2.20 eV, dipole +1.13 eV and work of separation 0.78 J/m², with a bare ionisation energy of 4.62 eV for BaZnOS and Cd–S nearest across (its joined cell's furthest atom, of Cd, moved 1.08 Å)"], "bonding": "shortest distance across 2.27 Å (Cd–O, the film's atom first); contacts within 1.17 times their covalent radii and 0.7 Å of both atoms' shortest: Cd–O 4.9 per nm² at 2.27–2.34 Å, S–Zn 3.7 per nm² at 2.48–2.65 Å, Cd–Zn 3.7 per nm² at 2.71–2.83 Å", "structure": {"cell_A": [[0.0, 6.713, 0.0], [-12.189, 0.0, 0.0], [0.0, 0.0, 53.76]], "symbols": "S Ba Ba S Zn O O Zn S Ba Ba S Zn O O Zn S Ba Ba S Zn O O Zn S Ba Ba S Zn O O Zn S Ba Ba S Zn O O Zn S Ba Ba S Zn O O Zn S Ba Ba S Zn O O Zn S Ba Ba S Zn O O Zn S Ba Ba S Zn O O Zn S Ba Ba S Zn O O Zn Cd S Cd S Cd S Cd S Cd S Cd S Cd S Cd S Cd S Cd S Cd S Cd S Cd S Cd S Cd S Cd S Cd S Cd S Cd S Cd S Cd S Cd S Cd S Cd S Cd S Cd S Cd S Cd S Cd S Cd S Cd S Cd S Cd S Cd S Cd S Cd S", "substrate_atoms": 80, "positions_from_the_learned_potential_A": [[-4.57, 3.46, 7.31], [-1.52, 2.95, 7.89], [-4.57, 0.07, 8.55], [-1.53, 6.02, 8.64], [-4.57, 3.24, 9.57], [-3.03, 2.08, 10.05], [-6.12, 2.08, 10.05], [-1.52, 0.82, 10.38], [-4.57, 5.02, 11.13], [-1.52, 3.99, 11.5], [-4.57, 1.37, 12.28], [-1.53, 0.29, 12.63], [-4.57, 4.47, 13.39], [-3.05, 3.26, 13.76], [-6.09, 3.26, 13.76], [-1.52, 2.05, 14.13], [-4.57, 6.21, 14.92], [-1.52, 5.15, 15.24], [-4.57, 2.52, 16.05], [-1.52, 1.46, 16.37], [-4.57, 5.62, 17.15], [-3.05, 4.41, 17.52], [-6.09, 4.41, 17.52], [-1.52, 3.2, 17.89], [-4.57, 0.65, 18.68], [-1.52, 6.3, 19.0], [-4.57, 3.67, 19.8], [-1.52, 2.61, 20.13], [-4.56, 0.05, 20.94], [-3.05, 5.55, 21.28], [-6.09, 5.57, 21.21], [-1.53, 4.38, 21.68], [-4.55, 1.77, 22.51], [-1.52, 0.79, 22.85], [-4.57, 4.72, 23.64], [-1.52, 3.75, 23.9], [-4.63, 1.07, 24.71], [-3.14, 6.52, 24.99], [-6.2, 6.62, 24.92], [-1.52, 5.53, 25.34], [-10.67, 3.46, 7.31], [-7.62, 2.95, 7.89], [-10.67, 0.07, 8.55], [-7.62, 6.02, 8.64], [-10.67, 3.24, 9.57], [-9.13, 2.08, 10.05], [-0.02, 2.08, 10.05], [-7.62, 0.82, 10.38], [-10.66, 5.02, 11.13], [-7.62, 3.99, 11.5], [-10.67, 1.37, 12.28], [-7.62, 0.29, 12.63], [-10.67, 4.47, 13.39], [-9.14, 3.26, 13.76], [0.0, 3.26, 13.76], [-7.62, 2.05, 14.13], [-10.67, 6.21, 14.92], [-7.62, 5.15, 15.24], [-10.67, 2.52, 16.05], [-7.62, 1.46, 16.37], [-10.67, 5.62, 17.15], [-9.14, 4.41, 17.52], [0.0, 4.41, 17.52], [-7.62, 3.2, 17.89], [-10.67, 0.65, 18.68], [-7.62, 6.3, 19.0], [-10.67, 3.67, 19.8], [-7.62, 2.61, 20.13], [-10.68, 0.05, 20.94], [-9.16, 5.56, 21.21], [-0.0, 5.56, 21.28], [-7.62, 4.38, 21.58], [-10.68, 1.77, 22.5], [-7.61, 0.71, 22.75], [-10.67, 4.73, 23.63], [-7.63, 3.64, 23.68], [-10.58, 1.08, 24.71], [-9.02, 6.63, 24.93], [-12.09, 6.53, 24.98], [-7.62, 5.21, 25.27], [-11.66, 3.98, 45.65], [-11.67, 6.24, 46.45], [-9.64, 0.17, 45.14], [-9.63, 2.74, 44.95], [-1.51, 3.56, 42.54], [-1.51, 6.09, 42.67], [-11.67, 0.14, 41.37], [-11.67, 2.67, 41.36], [-11.67, 3.5, 38.97], [-11.67, 6.03, 38.97], [-9.64, 0.14, 37.71], [-9.64, 2.67, 37.71], [-1.51, 3.5, 35.31], [-1.51, 6.03, 35.32], [-11.67, 0.14, 34.06], [-11.67, 2.67, 34.05], [-11.67, 3.5, 31.66], [-11.67, 6.03, 31.67], [-9.62, 0.2, 30.49], [-9.65, 2.74, 30.43], [-1.5, 3.14, 27.66], [-1.51, 5.78, 27.98], [-11.61, 0.23, 27.19], [-11.4, 2.72, 26.5], [-3.54, 3.98, 45.65], [-3.54, 6.24, 46.45], [-1.51, 0.17, 45.14], [-1.51, 2.74, 44.95], [-5.57, 3.56, 42.54], [-5.57, 6.09, 42.67], [-3.54, 0.14, 41.37], [-3.54, 2.67, 41.36], [-3.54, 3.5, 38.97], [-3.54, 6.03, 38.97], [-1.51, 0.14, 37.71], [-1.51, 2.67, 37.71], [-5.57, 3.5, 35.31], [-5.57, 6.03, 35.32], [-3.54, 0.14, 34.06], [-3.54, 2.67, 34.05], [-3.54, 3.5, 31.66], [-3.54, 6.03, 31.67], [-1.51, 0.15, 30.46], [-1.51, 2.66, 30.21], [-5.47, 3.73, 28.14], [-5.76, 6.27, 28.1], [-3.6, 0.23, 27.2], [-3.79, 2.72, 26.51], [-7.6, 3.98, 45.65], [-7.6, 6.24, 46.45], [-5.57, 0.17, 45.14], [-5.57, 2.74, 44.95], [-9.63, 3.56, 42.54], [-9.63, 6.09, 42.67], [-7.6, 0.14, 41.37], [-7.6, 2.67, 41.36], [-7.6, 3.5, 38.97], [-7.6, 6.03, 38.97], [-5.57, 0.14, 37.71], [-5.57, 2.67, 37.71], [-9.64, 3.5, 35.31], [-9.64, 6.03, 35.32], [-7.6, 0.14, 34.06], [-7.6, 2.67, 34.05], [-7.6, 3.5, 31.66], [-7.6, 6.03, 31.67], [-5.59, 0.21, 30.49], [-5.55, 2.74, 30.43], [-9.71, 3.73, 28.13], [-9.45, 6.27, 28.1], [-7.61, 0.87, 26.55], [-7.59, 3.34, 26.88]], "relaxed_positions_A": [[-4.57, 3.46, 7.31], [-1.52, 2.95, 7.89], [-4.57, 0.07, 8.55], [-1.53, 6.02, 8.64], [-4.57, 3.24, 9.57], [-3.03, 2.08, 10.05], [-6.12, 2.08, 10.05], [-1.52, 0.82, 10.38], [-4.57, 5.02, 11.13], [-1.52, 3.99, 11.5], [-4.57, 1.37, 12.28], [-1.53, 0.29, 12.63], [-4.57, 4.47, 13.39], [-3.05, 3.26, 13.76], [-6.09, 3.26, 13.76], [-1.52, 2.05, 14.13], [-4.57, 6.21, 14.92], [-1.52, 5.15, 15.24], [-4.57, 2.52, 16.05], [-1.52, 1.46, 16.37], [-4.57, 5.62, 17.15], [-3.05, 4.41, 17.52], [-6.09, 4.41, 17.52], [-1.52, 3.2, 17.89], [-4.57, 0.65, 18.68], [-1.52, 6.3, 19.0], [-4.57, 3.67, 19.8], [-1.52, 2.61, 20.13], [-4.56, 0.04, 20.93], [-3.05, 5.56, 21.3], [-6.08, 5.56, 21.24], [-1.52, 4.38, 21.68], [-4.55, 1.77, 22.5], [-1.52, 0.79, 22.81], [-4.57, 4.72, 23.62], [-1.52, 3.74, 23.9], [-4.64, 1.06, 24.68], [-3.14, 6.53, 25.0], [-6.21, 6.63, 24.95], [-1.52, 5.54, 25.28], [-10.67, 3.46, 7.31], [-7.62, 2.95, 7.89], [-10.67, 0.07, 8.55], [-7.62, 6.02, 8.64], [-10.67, 3.24, 9.57], [-9.13, 2.08, 10.05], [-0.02, 2.08, 10.05], [-7.62, 0.82, 10.38], [-10.66, 5.02, 11.13], [-7.62, 3.99, 11.5], [-10.67, 1.37, 12.28], [-7.62, 0.29, 12.63], [-10.67, 4.47, 13.39], [-9.14, 3.26, 13.76], [0.0, 3.26, 13.76], [-7.62, 2.05, 14.13], [-10.67, 6.21, 14.92], [-7.62, 5.15, 15.24], [-10.67, 2.52, 16.05], [-7.62, 1.46, 16.37], [-10.67, 5.62, 17.15], [-9.14, 4.41, 17.52], [0.0, 4.41, 17.52], [-7.62, 3.2, 17.89], [-10.67, 0.65, 18.68], [-7.62, 6.3, 19.0], [-10.67, 3.67, 19.8], [-7.62, 2.61, 20.13], [-10.67, 0.04, 20.93], [-9.16, 5.56, 21.24], [0.0, 5.56, 21.3], [-7.62, 4.38, 21.58], [-10.68, 1.77, 22.5], [-7.61, 0.7, 22.74], [-10.66, 4.73, 23.62], [-7.61, 3.63, 23.69], [-10.59, 1.06, 24.68], [-9.02, 6.63, 24.95], [-12.08, 6.53, 25.0], [-7.61, 5.2, 25.27], [-11.67, 4.02, 45.69], [-11.67, 6.28, 46.49], [-9.64, 0.21, 45.18], [-9.64, 2.78, 44.99], [-1.51, 3.6, 42.58], [-1.51, 6.13, 42.7], [-11.67, 0.18, 41.41], [-11.67, 2.71, 41.4], [-11.67, 3.54, 39.01], [-11.67, 6.07, 39.01], [-9.64, 0.18, 37.75], [-9.64, 2.71, 37.75], [-1.51, 3.54, 35.35], [-1.51, 6.07, 35.36], [-11.67, 0.18, 34.1], [-11.67, 2.71, 34.09], [-11.67, 3.54, 31.7], [-11.67, 6.07, 31.71], [-9.63, 0.23, 30.51], [-9.65, 2.76, 30.47], [-1.51, 3.21, 27.69], [-1.52, 5.83, 28.04], [-11.61, 0.24, 27.19], [-11.44, 2.74, 26.54], [-3.54, 4.02, 45.69], [-3.54, 6.28, 46.49], [-1.51, 0.21, 45.18], [-1.51, 2.78, 44.99], [-5.57, 3.6, 42.58], [-5.57, 6.13, 42.7], [-3.54, 0.18, 41.41], [-3.54, 2.71, 41.4], [-3.54, 3.54, 39.01], [-3.54, 6.07, 39.01], [-1.51, 0.18, 37.75], [-1.51, 2.71, 37.75], [-5.58, 3.54, 35.35], [-5.58, 6.07, 35.36], [-3.54, 0.18, 34.1], [-3.54, 2.71, 34.09], [-3.54, 3.54, 31.7], [-3.54, 6.07, 31.71], [-1.51, 0.18, 30.47], [-1.51, 2.7, 30.26], [-5.48, 3.73, 28.15], [-5.76, 6.27, 28.13], [-3.6, 0.24, 27.19], [-3.78, 2.74, 26.54], [-7.6, 4.02, 45.69], [-7.61, 6.28, 46.49], [-5.58, 0.21, 45.18], [-5.57, 2.78, 44.99], [-9.64, 3.6, 42.58], [-9.64, 6.13, 42.7], [-7.61, 0.18, 41.41], [-7.61, 2.71, 41.4], [-7.61, 3.54, 39.01], [-7.61, 6.07, 39.01], [-5.58, 0.18, 37.75], [-5.58, 2.71, 37.75], [-9.64, 3.54, 35.35], [-9.64, 6.07, 35.36], [-7.61, 0.18, 34.1], [-7.61, 2.71, 34.09], [-7.61, 3.54, 31.7], [-7.61, 6.07, 31.71], [-5.59, 0.23, 30.51], [-5.56, 2.76, 30.47], [-9.73, 3.73, 28.15], [-9.46, 6.27, 28.13], [-7.61, 0.87, 26.56], [-7.61, 3.34, 26.9]], "largest_force_eV_per_A": 0.049}, "run_times": ["structure search with the learned potential PET-MAD and D3 (152 atoms): 294 s on 16 vCPUs (AMD EPYC).", "r²SCAN+rVV10 potentials and edges of a bulk crystal in our DFT code, 2 runs (4 to 8 atoms): 5 to 7 s each on 16 vCPUs (Intel Xeon).", "HSE06 band edges of a bulk crystal in our DFT code, 2 runs (4 to 8 atoms): 10 to 23 s each on 16 vCPUs (AMD EPYC, Intel Xeon).", "r²SCAN+rVV10 relaxation of a slab in our DFT code, 7 runs (72 to 152 atoms): 50 to 792 s each on 16 vCPUs (AMD EPYC, Intel Xeon).", "r²SCAN+rVV10 single point of a slab in our DFT code, 7 runs (72 to 152 atoms): 30 to 218 s each on 16 vCPUs (AMD EPYC)."]}